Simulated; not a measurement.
{"material": "amorphous Si₆₇Al₂₅La₈ oxynitride with 11% N", "family": "silicate, aluminate and oxynitride glasses", "design": {"Al": 25, "Mg": 0, "Sr": 0, "La": 8, "Y": 0, "Sc": 0, "Ta": 0, "Ti": 0, "nitrogen": 11}, "nominal_atomic_percent": {"Si": 24.46, "Al": 9.13, "La": 2.92, "O": 56.51, "N": 6.98}, "method": "One small cell of this glass, which a learned potential quenched from the melt. r²SCAN in the DFT code relaxed the atoms without spin, in a cell whose volume the potential had set, and HSE06 was run on the result. A gap lies between a cell's highest filled and lowest empty levels at Γ, so tail and defect states count. The formation energy is from the elements' crystals and O₂ and N₂ molecules, with no correction. The quench is many orders of magnitude faster than any real melt's, and the glass has no hydrogen or pores, so a deposited film may be denser or lighter. This composition may crystallise, unmix or lose nitrogen when it is really melted.", "check_against_measurements": "None of these values has been checked against measurements.", "atoms_in_the_cell": {"Al": 8, "La": 2, "N": 6, "O": 46, "Si": 20}, "shows_crystalline_order": false, "formation_energy_ev_per_atom": -2.777, "r2scan_gap_ev": 4.032, "hse06_gap_ev": 5.127, "relaxation": {"converged": true, "steps": 14, "energy_change_ev": -0.141, "largest_force_left_ev_per_angstrom": 0.054}, "structure_from_the_learned_potential": {"cubic_cell_side_angstrom": 10.363, "positions_angstrom": {"Al": [[6.345, 8.021, 5.142], [0.505, 8.123, 0.592], [4.511, 0.058, 4.394], [7.427, 5.977, 2.978], [5.355, 5.045, 4.905], [4.208, 4.993, 9.209], [1.177, 0.164, 8.845], [7.985, 7.661, 7.976]], "La": [[1.226, 7.631, 7.423], [3.261, 9.464, 1.429]], "N": [[8.657, 9.775, 5.332], [7.713, 7.258, 4.3], [8.415, 4.338, 3.18], [1.614, 5.389, 7.002], [4.844, 5.689, 0.45], [2.154, 6.636, 4.673]], "O": [[6.483, 7.571, 6.878], [6.401, 1.216, 8.99], [6.19, 9.776, 4.514], [8.53, 6.28, 8.832], [10.337, 9.874, 7.679], [3.793, 3.784, 2.219], [4.342, 1.143, 3.044], [4.151, 0.541, 5.981], [10.345, 7.944, 4.236], [4.934, 6.931, 4.958], [0.136, 1.269, 5.639], [9.317, 8.731, 0.973], [4.713, 9.103, 7.879], [0.447, 5.553, 2.886], [7.805, 9.291, 8.522], [0.885, 1.576, 9.825], [0.008, 4.389, 9.028], [5.052, 8.454, 0.884], [3.913, 1.226, 8.581], [2.364, 1.611, 1.61], [8.523, 1.212, 7.563], [0.504, 6.856, 9.746], [1.537, 9.283, 10.098], [7.948, 10.345, 2.617], [9.268, 3.515, 5.695], [8.438, 0.672, 0.017], [3.635, 8.915, 3.88], [2.345, 9.882, 7.638], [1.088, 2.816, 7.365], [6.768, 4.21, 5.353], [1.429, 7.846, 2.1], [4.758, 1.879, 0.584], [9.26, 7.584, 6.634], [3.712, 6.538, 2.622], [4.188, 6.446, 8.08], [10.359, 0.633, 1.797], [3.791, 4.553, 5.34], [0.26, 3.206, 1.663], [2.623, 4.26, 9.242], [9.272, 5.262, 0.839], [5.746, 5.166, 3.142], [5.205, 3.589, 8.879], [7.604, 1.856, 4.435], [7.068, 6.794, 1.49], [1.389, 3.714, 4.898], [6.275, 7.375, 9.286]], "Si": [[0.964, 6.962, 3.424], [8.021, 3.474, 4.631], [1.402, 4.206, 8.206], [5.099, 2.073, 9.332], [2.253, 5.013, 5.49], [5.275, 7.615, 8.031], [3.599, 7.281, 4.057], [3.838, 0.061, 7.464], [8.975, 8.05, 5.073], [3.866, 2.209, 1.901], [7.812, 0.474, 8.872], [5.856, 7.091, 0.501], [9.49, 0.347, 6.556], [8.969, 10.245, 1.341], [0.822, 1.825, 1.046], [9.696, 5.669, 9.706], [9.776, 4.495, 2.184], [0.385, 2.869, 5.884], [4.517, 5.239, 2.016], [7.667, 0.248, 4.193]]}}, "structure_relaxed_by_dft": {"cubic_cell_side_angstrom": 10.363, "positions_angstrom": {"Al": [[6.365, 8.076, 5.085], [0.489, 8.199, 0.561], [4.504, 0.069, 4.479], [7.431, 6.021, 2.945], [5.341, 5.063, 4.885], [4.368, 4.756, 9.192], [1.149, 0.253, 8.812], [7.99, 7.629, 7.962]], "La": [[1.168, 7.716, 7.398], [3.295, 9.544, 1.322]], "N": [[8.629, 9.823, 5.323], [7.743, 7.301, 4.269], [8.407, 4.386, 3.18], [1.689, 5.479, 7.005], [4.925, 5.63, 0.394], [2.169, 6.664, 4.595]], "O": [[6.481, 7.706, 6.843], [6.329, 0.84, 9.14], [6.192, 9.82, 4.444], [8.502, 6.184, 8.738], [10.269, 9.979, 7.69], [3.827, 3.807, 2.176], [4.251, 1.264, 3.259], [4.372, 0.326, 6.169], [0.018, 8.031, 4.25], [4.953, 6.968, 4.912], [0.029, 1.372, 5.655], [9.331, 8.793, 1.058], [4.272, 8.646, 7.912], [0.369, 5.669, 2.847], [7.978, 9.203, 8.628], [0.908, 1.629, 9.851], [0.11, 4.448, 9.067], [4.983, 8.419, 0.771], [3.89, 0.839, 8.852], [2.339, 1.68, 1.661], [8.375, 1.209, 7.576], [0.411, 6.938, 9.716], [1.532, 9.32, 10.024], [7.94, 0.08, 2.6], [9.243, 3.63, 5.718], [8.535, 0.731, 0.006], [3.662, 8.946, 3.839], [2.218, 10.011, 7.489], [1.097, 2.905, 7.333], [6.753, 4.262, 5.37], [1.445, 7.921, 2.064], [4.743, 1.65, 0.777], [9.257, 7.613, 6.606], [3.764, 6.565, 2.566], [4.586, 5.972, 7.888], [10.361, 0.722, 1.83], [3.764, 4.571, 5.245], [0.265, 3.3, 1.645], [2.718, 4.2, 9.187], [9.208, 5.316, 0.815], [5.766, 5.188, 3.123], [5.238, 3.253, 9.039], [7.612, 1.916, 4.456], [7.044, 6.897, 1.49], [1.332, 3.8, 4.889], [6.292, 7.384, 9.238]], "Si": [[0.963, 7.047, 3.382], [8.013, 3.55, 4.647], [1.467, 4.265, 8.195], [5.088, 1.765, 9.518], [2.244, 5.069, 5.464], [5.292, 7.388, 7.961], [3.622, 7.312, 3.998], [3.799, 10.194, 7.568], [8.983, 8.113, 5.056], [3.831, 2.214, 2.016], [7.851, 0.389, 8.92], [5.863, 7.085, 0.444], [9.411, 0.422, 6.568], [8.994, 10.319, 1.363], [0.817, 1.901, 1.066], [9.675, 5.69, 9.675], [9.743, 4.557, 2.155], [0.342, 2.956, 5.89], [4.562, 5.251, 1.975], [7.664, 0.321, 4.173]]}}, "run_times": ["a learned potential's quench at 7 K/ps in LAMMPS, 4 melts to a run, 4 runs (400 atoms): 2,613 to 4,106 s each on 4 vCPUs (AMD EPYC).", "a learned potential's quench of 6 small cells in LAMMPS (82 atoms): 188 s on 4 vCPUs (AMD EPYC).", "r²SCAN relaxation, 6 runs (77 to 82 atoms): 41 to 92 s each on 16 vCPUs (Intel Xeon).", "r²SCAN single point, 6 runs (77 to 82 atoms): 8 to 21 s each on 16 vCPUs (Intel Xeon).", "HSE06 single point, 6 runs (77 to 82 atoms): 20 to 44 s each on 16 vCPUs (Intel Xeon)."]}